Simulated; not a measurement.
{"formula": "Ra2LaTaO6", "space_group": "C2/m", "property": "band gap", "method": {"name": "HSE06, without phonons or spin–orbit coupling, but for the values that name the coupling", "program": "dft"}, "notes": ["HSE06's band edges were sought on its k-mesh, at points where the ground state's bands lie at or near their edges, and where its own levels pointed to a narrower gap. So a place that symmetry doesn't fix is usually taken from those bands, and is only rough.", "The change that spin–orbit coupling makes to the gap is from HSE06 made self-consistent with it.", "Coordinates of k are in the reciprocal axes of the conventional cell.", "The remaining notes are on the crystal's structure and ground state.", "Nearly all the compounds of Ra from which the hull is built are copies of like elements' compounds, so a missing competing phase is likelier than usual."], "values": {"band_gap_eV": 4.99, "gap_type": "indirect", "valence_top_at": "near k = (0.62, 0.37, −0.57)", "conduction_bottom_at": "zone-boundary point k = (1, 0, 0)", "least_direct_gap_eV": 5.04, "least_direct_gap_at": "zone-boundary point k = (1, 0, 0)", "band_gap_with_spin_orbit_eV": 4.98, "least_direct_gap_with_spin_orbit_eV": 5.04}, "structure": {"cell": {"a": 10.705, "b": 6.178, "c": 6.212, "beta": 125.33}, "sites": [["Ra", "4i", 0.2493, 0, 0.7479], ["La", "2a", 0, 0, 0], ["Ta", "2d", 0, 0.5, 0.5], ["O", "4i", 0.2725, 0, 0.2321], ["O", "8j", 0.021, 0.271, 0.2943]], "relaxed_in": "r²SCAN", "starting_structure": "a guess, made by putting other elements into another crystal's structure, with its cell estimated from like compounds, by learned potentials and a fit to DFT's volumes"}, "ground_state": {"method": "r²SCAN", "program": "dft", "energy_above_hull_meV_per_atom": 0, "band_gap_eV": 4.03, "band_gap_with_spin_orbit_eV": 4.02, "magnetic_order": "none"}, "notes_on_the_results": {"on_the_method": {"known_error": "In our tests on 35 oxides of early transition metals to which it gave over 4 eV, HSE06's gap was always wider than the measured one, mostly an edge of absorption, by 1.0 eV on average."}}, "run_times": {"this_property": ["HSE06 single point with band energies, 2 runs (10 atoms, 3×3×3 k-mesh): 12 s (bands at 10 k-points) and 12 s (bands at 2 k-points) on 16 vCPUs.", "HSE06+SOC single point with band energies (10 atoms, 3×3×3 k-mesh, bands at 2 k-points): 5.5 min on 32 vCPUs (Intel Xeon).", "Together these used 3.0 vCPU-hours."]}}